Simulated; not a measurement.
{"formula": "Na6PoO6", "space_group": "R-3", "property": "band gap", "method": {"name": "HSE06, without phonons or spin–orbit coupling, but for the values that name the coupling", "program": "dft", "known_error": "In our tests on 150 semiconductors to which it gave 1 to 4 eV, HSE06 missed the measured gap by 0.3 eV on average, and was up to about 1 eV too narrow in ionic ones."}, "notes": ["The change that spin–orbit coupling makes to the gap is from HSE06 made self-consistent with it.", "Coordinates of k are in the reciprocal axes of the conventional cell.", "The remaining notes are on the crystal's structure and ground state.", "Nearly all the compounds of Po from which the hull is built are copies of like elements' compounds, so a missing competing phase is likelier than usual."], "values": {"band_gap_eV": 2.79, "gap_type": "indirect", "valence_top_at": "zone-boundary point k = (0.5, 0, 0.5)", "conduction_bottom_at": "Γ", "least_direct_gap_eV": 2.91, "least_direct_gap_at": "Γ", "band_gap_with_spin_orbit_eV": 2.82, "least_direct_gap_with_spin_orbit_eV": 2.93}, "structure": {"cell": {"a": 9.036, "c": 7.51}, "sites": [["Na", "18f", 0.0459, 0.2615, 0.6684], ["Po", "3a", 0, 0, 0], ["O", "18f", 0.0468, 0.2056, 0.1618]], "relaxed_in": "r²SCAN", "starting_structure": "a guess, made by putting other elements into another crystal's structure, with its cell estimated from like compounds, by learned potentials and a fit to DFT's volumes"}, "ground_state": {"method": "r²SCAN", "program": "dft", "energy_above_hull_meV_per_atom": 0, "band_gap_eV": 1.74, "band_gap_with_spin_orbit_eV": 1.77, "magnetic_order": "none"}, "run_times": {"this_property": ["HSE06 single point with band energies, 2 runs (13 atoms): 20 s (3×3×3 k-mesh, bands at 2 k-points) and 37 s (4×4×4 k-mesh, bands at 1 k-point) on 16 vCPUs (Intel Xeon).", "HSE06+SOC single point with band energies (13 atoms, 3×3×3 k-mesh, bands at 2 k-points): 56 s on 16 vCPUs (AMD EPYC).", "Together these used 30 vCPU-minutes."]}}